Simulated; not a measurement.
{"material": "Fm-3m Cs₂PtCl₆(110) on F-43m InAs(110)", "family": "junctions of semiconductors and insulators", "design": {"substrate": "InAs", "film": "Cs2PtCl6", "fit": 1}, "method": "One abrupt interface between two stoichiometric slabs in vacuum, at 0 K, with the film strained to the substrate. Each crystal was relaxed beforehand in r²SCAN+rVV10 in VASP. The learned potential PET-MAD ranked its faces and endings, and with D3 chose the arrangement, and but for a ferromagnet set the film's thinning and inner displacements and each slab's far face, which DFT holds as they are. r²SCAN+rVV10 in our DFT code (PAW, 480 eV, dipole correction) relaxed up to 6 Å on each side of the interface, and the same atoms of each slab alone, for up to three pairs of endings. The values are those of the pair with the highest work of separation less what its two cuts cost in the potential. Band edges are those of the unstrained bulk crystals in HSE06, plus any spin–orbit shift from r²SCAN in VASP, lined up by the atoms' potentials in each slab's middle, and followed to the interface along any field there.", "check_against_measurements": {"summary": "The valence offsets were compared with published measurements on 103 pairs, whatever face was measured, and the conduction offsets on 40, many of them derived from measured gaps. They were 0.91 and 0.93 eV off (root mean square). Half of the valence offsets were within 0.38 eV, but 19 missed by over 1 eV, and the worst by 3.9 eV. Sorted afterwards, those with a face that is said to be made neutral by a partly filled plane, or with a warning of a field, did no better than predicting no change, and those with a gap of over 6 eV were about 1.2 eV off. The work and the dipole are unchecked. About a fifth of the library was added after this comparison: most of its magnets, ordered alloys and semimetals, every crystal of over 24 atoms, and those with Pr, Nd or a noble gas.", "properties": {"valence offset": {"bar": "missed, with a mean error in a change of 0.92 eV, against a bar of 0.35 and 1.76 for predicting no change", "least_change_taken_as_resolved": "0.95 eV"}, "conduction offset": {"bar": "missed, with a mean error in a change of 0.70 eV, against a bar of 0.35 and 1.42 for predicting no change", "least_change_taken_as_resolved": "0.95 eV"}}}, "known_limit": "An outer plane is only partly filled on Cs₂PtCl₆(110) (which keeps Cl₂ of a plane of Cl₄). Such a face's bare levels may be far from a real surface's, and so may the line-up where the crystals hardly bond. The comparison with measurements didn't count these among its partly filled polar planes. Our DFT code often warns that a k-mesh, which is shifted off Γ, lacks the crystal's symmetry. For 107 bulk crystals with that warning, the HSE06 gaps were within 0.1 eV of VASP's. Its effect on the slabs is untested.", "warnings": ["Nothing tests whether the two crystals would react, or whether this interface could be grown. Other faces, endings or oxygen contents can give very different values."], "caution": "Some of these results are doubtful; see the notes after them.", "substrate": {"formula": "InAs", "space_group": "F-43m", "lattice_lengths_A": [6.088, 6.088, 6.088], "face": "(110)", "cells_in_the_ending": 1, "outer_planes_before_relaxing": "InAs, InAs at 2.2 Å", "hse06_gap_eV": 0.29, "spin_orbit_coupling_included": true, "bare_ionisation_energy_eV": 5.13, "bare_electron_affinity_eV": 4.84}, "film": {"formula": "Cs2PtCl6", "space_group": "Fm-3m", "lattice_lengths_A": [10.153, 10.153, 10.153], "face": "(110)", "cells_in_the_ending": 1, "outer_planes_before_relaxing": "Cl₂, Cs₂PtCl₂ at 1.7 Å", "hse06_gap_eV": 3.15, "spin_orbit_coupling_included": true, "bare_ionisation_energy_eV": 7.82, "bare_electron_affinity_eV": 4.66}, "fit": "1 cell of Cs₂PtCl₆(110) on 3 of InAs(110), with [1-10] along [1-1-2], in 78.6 Å² and 120 atoms; the film is strained by +3.9% and +3.9% in the plane and −1.8% along its normal", "values": {"valence_offset_eV": -2.1, "conduction_offset_eV": 0.76, "work_of_separation_J_per_m2": 0.22, "shortest_distance_across_A": 2.67, "interface_dipole_eV": 0.59, "alignment": "straddling (type I), with the lower conduction edge in InAs and the higher valence edge in InAs"}, "standard_errors": {}, "definitions": {"valence_offset_eV": "The film's valence edge less the substrate's.", "conduction_offset_eV": "The film's conduction edge less the substrate's.", "work_of_separation_J_per_m2": "The energy to part the interface into two relaxed slabs, with the film still strained.", "shortest_distance_across_A": "The shortest distance between an atom of the substrate and one of the film.", "interface_dipole_eV": "How far joining raises the film's levels against the substrate's, from where a common vacuum level puts them."}, "search": ["the learned potential PET-MAD, with D3's dispersion, relaxed 32 placings, and has a work of separation of 0.22 J/m² for this one", "InAs ends, before relaxing and in one cell of its face, in InAs, InAs at 2.2 Å", "Cs₂PtCl₆ ends, before relaxing and in one cell of its face, in Cl₂, Cs₂PtCl₂ at 1.7 Å"], "other_endings": [], "bonding": "shortest distance across 2.67 Å (Cl–In, the film's atom first); contacts within 1.17 times their covalent radii and 0.7 Å of both atoms' shortest: Cl–In 1.3 per nm² at 2.67 Å, Cs–As 1.3 per nm² at 4.19 Å", "structure": {"cell_A": [[4.305, 6.088, 0.0], [-8.609, 6.088, 0.0], [0.0, 0.0, 60.48]], "symbols": "In As In As In As In As In As In As In As In As In As In As In As In As In As In As In As In As In As In As In As In As In As In As In As In As In As In As In As In As In As In As In As In As In As Cl Cl Cs Cs Pt Cl Cl Cl Cl Cl Cl Cs Cs Pt Cl Cl Cl Cl Cl Cl Cs Cs Pt Cl Cl Cl Cl Cl Cl Cs Cs Pt Cl Cl Cl Cl Cl Cl Cs Cs Pt Cl Cl Cl Cl Cl Cl Cs Cs Pt Cl Cl Cl Cl", "substrate_atoms": 66, "positions_from_the_learned_potential_A": [[-4.3, 6.52, 8.58], [-2.15, 7.81, 7.85], [-2.14, 9.12, 10.16], [-4.3, 10.64, 10.29], [-4.3, 6.11, 12.44], [-2.15, 7.64, 12.38], [-2.15, 9.13, 14.55], [-4.3, 10.65, 14.55], [-4.3, 6.09, 16.71], [-2.15, 7.61, 16.71], [-2.15, 9.13, 18.86], [-4.3, 4.57, 18.86], [-4.3, 6.09, 21.01], [-2.15, 7.61, 21.01], [-2.15, 9.13, 23.16], [-4.3, 10.65, 23.16], [-4.31, 6.11, 25.29], [-2.14, 7.63, 25.34], [-2.11, 9.07, 27.57], [-4.29, 10.57, 27.39], [-4.32, 6.54, 29.18], [-2.18, 7.83, 29.9], [0.0, 0.43, 8.58], [-6.45, 7.81, 7.85], [-6.45, 9.12, 10.16], [0.01, 4.55, 10.29], [0.0, 0.02, 12.44], [-6.45, 7.64, 12.38], [-6.46, 9.13, 14.55], [0.0, 4.57, 14.55], [-4.3, 12.18, 16.71], [-6.46, 7.61, 16.71], [2.15, 3.04, 18.86], [-4.3, 10.65, 18.86], [0.0, 0.0, 21.01], [-6.46, 7.61, 21.01], [2.15, 3.04, 23.16], [0.0, 4.57, 23.16], [-8.6, 6.1, 25.28], [-6.46, 7.64, 25.35], [-6.48, 9.1, 27.58], [0.0, 4.56, 27.45], [0.07, 0.38, 29.04], [-6.49, 7.81, 29.92], [0.0, 6.52, 8.58], [-2.15, 1.72, 7.85], [-2.14, 3.03, 10.16], [-4.3, 4.55, 10.29], [0.0, 6.11, 12.44], [-2.15, 1.55, 12.38], [-2.15, 3.04, 14.55], [-4.3, 4.57, 14.55], [-0.0, 6.09, 16.71], [2.15, 7.61, 16.71], [-2.15, 3.04, 18.86], [-0.0, 4.57, 18.86], [0.0, 6.09, 21.01], [2.15, 7.61, 21.01], [-2.15, 3.04, 23.16], [-4.3, 4.57, 23.16], [0.0, 6.1, 25.3], [-2.15, 1.53, 25.3], [-2.16, 3.07, 27.45], [-4.31, 4.58, 27.46], [-0.12, 6.32, 29.37], [-2.16, 1.58, 29.59], [-3.45, 9.19, 52.63], [-5.82, 5.83, 52.63], [-2.64, 6.11, 50.99], [1.99, 2.82, 50.98], [-2.48, 10.55, 51.0], [-4.39, 11.91, 51.01], [-0.57, 9.2, 51.02], [-5.82, 5.82, 49.34], [-3.44, 9.19, 49.33], [-1.28, 3.12, 49.19], [0.62, 5.82, 49.18], [3.95, 6.0, 47.5], [-0.31, 9.01, 47.5], [-0.33, 4.47, 47.52], [-2.24, 5.82, 47.51], [1.58, 3.11, 47.51], [0.64, 5.83, 45.87], [-1.3, 3.1, 45.87], [-3.45, 9.19, 45.63], [-5.82, 5.83, 45.62], [-2.51, 6.0, 43.99], [1.84, 2.93, 43.99], [-2.48, 10.55, 43.98], [-4.4, 11.9, 43.99], [-0.57, 9.2, 43.98], [-5.82, 5.83, 42.34], [-3.45, 9.19, 42.34], [-1.3, 3.11, 42.1], [0.63, 5.83, 42.1], [3.95, 6.0, 40.46], [-0.31, 9.01, 40.46], [-0.33, 4.46, 40.46], [-2.25, 5.82, 40.46], [1.58, 3.11, 40.46], [0.64, 5.83, 38.82], [-1.3, 3.1, 38.82], [-3.45, 9.19, 38.58], [-5.82, 5.83, 38.57], [-2.51, 6.02, 36.96], [1.83, 2.95, 37.0], [-2.49, 10.56, 36.93], [-4.4, 11.91, 36.96], [-0.58, 9.21, 36.92], [-5.85, 5.83, 35.25], [-3.46, 9.21, 35.26], [-1.4, 3.11, 35.08], [0.63, 5.88, 35.12], [3.83, 6.1, 33.6], [-0.28, 8.9, 33.48], [-0.39, 4.4, 33.44], [-2.29, 5.78, 33.32], [1.49, 3.03, 33.51], [0.7, 5.68, 31.79], [-1.34, 3.04, 31.72]], "relaxed_positions_A": [[-4.3, 6.52, 8.58], [-2.15, 7.81, 7.85], [-2.14, 9.12, 10.16], [-4.3, 10.64, 10.29], [-4.3, 6.11, 12.44], [-2.15, 7.64, 12.38], [-2.15, 9.13, 14.55], [-4.3, 10.65, 14.55], [-4.3, 6.09, 16.71], [-2.15, 7.61, 16.71], [-2.15, 9.13, 18.86], [-4.3, 4.57, 18.86], [-4.3, 6.09, 21.01], [-2.15, 7.61, 21.01], [-2.15, 9.13, 23.16], [-4.3, 10.65, 23.16], [-4.31, 6.11, 25.3], [-2.14, 7.63, 25.34], [-2.12, 9.07, 27.57], [-4.29, 10.58, 27.4], [-4.32, 6.53, 29.19], [-2.19, 7.83, 29.91], [0.0, 0.43, 8.58], [-6.45, 7.81, 7.85], [-6.45, 9.12, 10.16], [0.01, 4.55, 10.29], [0.0, 0.02, 12.44], [-6.45, 7.64, 12.38], [-6.46, 9.13, 14.55], [0.0, 4.57, 14.55], [-4.3, 12.18, 16.71], [-6.46, 7.61, 16.71], [2.15, 3.04, 18.86], [-4.3, 10.65, 18.86], [0.0, 0.0, 21.01], [-6.46, 7.61, 21.01], [2.15, 3.04, 23.16], [0.0, 4.57, 23.16], [-8.6, 6.1, 25.29], [-6.46, 7.64, 25.35], [-6.48, 9.1, 27.59], [-0.0, 4.55, 27.44], [0.06, 0.39, 29.06], [-6.48, 7.8, 29.92], [0.0, 6.52, 8.58], [-2.15, 1.72, 7.85], [-2.14, 3.03, 10.16], [-4.3, 4.55, 10.29], [0.0, 6.11, 12.44], [-2.15, 1.55, 12.38], [-2.15, 3.04, 14.55], [-4.3, 4.57, 14.55], [0.0, 6.09, 16.71], [2.15, 7.61, 16.71], [-2.15, 3.04, 18.86], [0.0, 4.57, 18.86], [0.0, 6.09, 21.01], [2.15, 7.61, 21.01], [-2.15, 3.04, 23.16], [-4.3, 4.57, 23.16], [-0.0, 6.09, 25.3], [-2.15, 1.53, 25.3], [-2.16, 3.06, 27.46], [-4.31, 4.57, 27.46], [-0.13, 6.34, 29.35], [-2.17, 1.59, 29.61], [-3.45, 9.2, 52.62], [-5.83, 5.84, 52.61], [-2.65, 6.11, 50.98], [1.98, 2.83, 50.97], [-2.49, 10.56, 50.99], [-4.4, 11.91, 51.0], [-0.58, 9.2, 51.0], [-5.83, 5.83, 49.32], [-3.45, 9.2, 49.32], [-1.29, 3.13, 49.17], [0.62, 5.82, 49.17], [3.95, 6.01, 47.48], [-0.32, 9.02, 47.48], [-0.33, 4.47, 47.5], [-2.25, 5.82, 47.5], [1.58, 3.12, 47.49], [0.63, 5.84, 45.85], [-1.3, 3.11, 45.86], [-3.45, 9.2, 45.61], [-5.83, 5.84, 45.61], [-2.51, 6.01, 43.97], [1.83, 2.93, 43.97], [-2.49, 10.56, 43.97], [-4.4, 11.91, 43.97], [-0.58, 9.21, 43.97], [-5.83, 5.84, 42.33], [-3.46, 9.2, 42.33], [-1.3, 3.11, 42.09], [0.63, 5.84, 42.09], [3.94, 6.01, 40.45], [-0.32, 9.02, 40.45], [-0.34, 4.47, 40.45], [-2.25, 5.82, 40.45], [1.58, 3.12, 40.45], [0.63, 5.84, 38.8], [-1.3, 3.11, 38.81], [-3.45, 9.2, 38.56], [-5.83, 5.84, 38.56], [-2.5, 6.02, 36.91], [1.82, 2.96, 36.95], [-2.49, 10.57, 36.92], [-4.4, 11.92, 36.95], [-0.59, 9.21, 36.92], [-5.85, 5.83, 35.26], [-3.46, 9.22, 35.26], [-1.4, 3.11, 35.11], [0.65, 5.9, 35.17], [3.79, 6.11, 33.57], [-0.24, 8.87, 33.47], [-0.38, 4.42, 33.47], [-2.28, 5.8, 33.36], [1.5, 3.03, 33.51], [0.69, 5.68, 31.81], [-1.34, 3.08, 31.75]], "largest_force_eV_per_A": 0.04}, "notes_on_the_results": {"warnings": ["r²SCAN all but closes InAs's gap, so its edges are less sure."]}, "run_times": ["structure search with the learned potential PET-MAD and D3 (120 atoms): 202 s on 16 vCPUs (AMD EPYC).", "r²SCAN+rVV10 potentials and edges of a bulk crystal in our DFT code, 2 runs (2 to 9 atoms): 4 to 8 s each on 16 vCPUs (AMD EPYC).", "HSE06 band edges of a bulk crystal in our DFT code, 2 runs (2 to 9 atoms): 6 to 10 s each on 16 vCPUs (AMD EPYC).", "r²SCAN+rVV10 relaxation of a slab in our DFT code, 3 runs (54 to 120 atoms): 81 to 121 s each on 16 vCPUs (AMD EPYC, Intel Xeon).", "r²SCAN+rVV10 single point of a slab in our DFT code, 3 runs (54 to 120 atoms): 30 to 137 s each on 16 vCPUs (AMD EPYC, Intel Xeon)."]}